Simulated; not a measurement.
{"subject": "Diffusion of B along the (11-22)[1-100] symmetric tilt boundary of Ru (hcp)", "series": ["Solutes and the host's own atoms diffusing along the (11-22)[1-100] symmetric tilt boundary of Ru (hcp), in which the moving element changes", "Diffusion of B along grain boundaries of Ru (hcp), in which the boundary changes", "Diffusion of B along the (11-22)[1-100] symmetric tilt boundary of metals, in which the host changes"], "method": "Plane-wave PAW r²SCAN, at a cutoff of 450 eV, with no spin–orbit coupling, zero-point energy, tunnelling or entropy. The periodic cell has 176 sites and one defect, 10.1 Å from its images. Its size is fixed, as are the atoms at its second boundary, 12.7 Å away. The perfect crystal's cell has 96 sites, and meshes that are about as dense. A learned potential proposed the defect's forms and the hops between them, some of several atoms at once, within about 4.5 Å of the boundary. An optimiser of ours then relaxed on r²SCAN's forces the forms that might be lowest, and the forms and saddles of the lowest routes, aiming at 0.03 eV/Å, on 4 k-points and with a Gaussian smearing of 0.25 eV. Those runs had no spin. Hops in which atoms pass from site to site in a ring round the cell were left out. Each relaxed hop was traced from end to end, in steps that move no atom by more than about 1 Å, so a short one may have no points but its ends and its top. No frequencies were calculated. Each energy is a single point on 25 k-points, with a search for lower electronic states, extrapolated from a smearing of 0.15 eV. There the program solves a few k-points and interpolates to the rest, and the search's trials take a coarser mesh. The other methods are such single points on r²SCAN's deciding structures, on 25 k-points, scaled to their own volume of Ru: PBEsol (360 eV, lengths × 0.9954) and RPBE (360 eV, lengths × 1.0116). Lengths, charges and moments are r²SCAN's. A route is a chain of hops that carries B on without end, at least partly along the named direction, and its migration barrier is its highest point over that defect's lowest form. Each activation energy counts from the lowest state in its own cell, so where the boundary binds the mover it can have a higher one than the crystal and still carry more. An activation energy adds the cost of forming that defect from the lowest state of B in the same cell, with the host's atoms taken from or given to the perfect crystal. B was made to travel only as an interstitial.", "known_errors": "In random cases without a gap, a second search, twice as hard and on another potential, changed the easiest direction's value by 0.03 eV on average (2% of the mean value), and by over 0.1 eV in 4 of 32, and the other direction's by 0.02 eV on average (1% of the mean value), and by over 0.1 eV in 3 of 32. In tests, mostly of metals' grain boundaries, a new search in a cell of about twice the area changed the easiest direction's value by 0.15 eV on average (8% of the mean value), and by over 0.1 eV in 7 of 12, and the other direction's by 0.13 eV on average (6% of the mean value), and by over 0.1 eV in 3 of 11. One ordered boundary or interface at 0 K isn't a real one, which is more disordered and has many routes.", "lab_check": "This sort missed its lab check, of activation energies in metals. Differences between guests in one metal were off by 0.41 eV, or 148% of their measured size. Differences between metals' self-diffusion were off by 0.50 eV, or 54% of their measured size. Most guests' measurements are of the triple product, which includes segregation, and were compared with the route's top over the guest in the perfect crystal. The median of three of our higher-energy boundaries stood for a polycrystal. Each was taken in its easiest direction, though a real polycrystal needs the harder ones too.", "clean_boundary": {"method": "r²SCAN", "crystal": "hcp", "disorientation_deg": 64.8, "energy_J_m2": 0.768, "excess_volume_A": 0.13, "work_of_separation_J_m2": 6.07, "roomiest_hole_radius_A": 2.03, "roomiest_hole_radius_in_the_bulk_A": 1.89, "repeat_in_coincidence_cells": 1, "found_by": "A search of 2,347 trials on interatomic potentials, ranked by the learned PET-MAD, varied the grains' slide, the boundary's number of atoms and its repeat, at the crystal's composition. r²SCAN relaxed the lowest candidates, and this is the lowest of those that ended soundly, or the simplest that ties with it."}, "in_the_perfect_crystal": [{"defect": "B on a site", "searched": {"PET-MAD": {"starts": 5, "forms": 1}, "r²SCAN": {"forms": 1}}, "forms": [{"form": "A", "B": {"neighbours_A": {"Ru": [2.2, 2.2, 2.42, 2.43, 2.51, 2.52]}, "next_atom_beyond_those_A": 2.78, "Voronoi_volume_A3": 12.8, "from_the_nearest_Ru_site_A": 0.63, "Bader_charge_e": -0.16}, "over_the_lowest_form_eV": {"r²SCAN": 0.0}}], "lowest_form_over_the_lowest_state_of_B_here_eV": {"r²SCAN": 1.07, "PBEsol": 1.0, "RPBE": 1.1}}, {"defect": "B as an interstitial", "searched": {"PET-MAD": {"starts": 19, "forms": 2, "paths": 4}, "r²SCAN": {"forms": 1, "paths": 1}}, "forms": [{"form": "A", "B": {"neighbours_A": {"Ru": [2.01, 2.02, 2.02, 2.02, 2.02, 2.02]}, "next_atom_beyond_those_A": 3.33, "Voronoi_volume_A3": 8.2, "Bader_charge_e": -0.12}, "over_the_lowest_form_eV": {"r²SCAN": 0.0}}], "lowest_form_over_the_lowest_state_of_B_here_eV": {"r²SCAN": 0.0, "PBEsol": 0.0, "RPBE": 0.0}, "main_hops": [{"hop": 1, "between_forms": ["A", "A"], "atoms_that_move_A": [["B", 2.13]], "B_at_the_top": {"neighbours_A": {"Ru": [1.87, 1.87, 1.87]}, "next_atom_beyond_those_A": 2.62, "Voronoi_volume_A3": 9.5, "Bader_charge_e": 0.65}, "top_over_its_two_ends_eV": {"r²SCAN": [1.75, 1.75]}, "top_over_the_lowest_form_eV": {"r²SCAN": 1.75}}], "lowest_route_in_any_direction": {"hops_in_a_repeat": 2, "repeat_A": 4.26, "highest_hop": 1, "migration_barrier_eV": {"r²SCAN": 1.75, "PBEsol": 1.81, "RPBE": 1.67}}}], "at_the_boundary": [{"defect": "B on a site", "searched": {"PET-MAD": {"starts": 20, "forms": 5}, "r²SCAN": {"forms": 3}}, "forms": [{"form": "A", "B": {"height_A": 1.32, "neighbours_A": {"Ru": [2.18, 2.3, 2.31, 2.48, 2.48, 2.49, 2.49]}, "next_atom_beyond_those_A": 2.81, "Voronoi_volume_A3": 12.4, "from_the_nearest_Ru_site_A": 0.56, "Bader_charge_e": -0.21}, "over_the_lowest_form_eV": {"r²SCAN": 0.0}}], "lowest_form_over_the_lowest_state_of_B_here_eV": {"r²SCAN": 1.96, "PBEsol": 1.98, "RPBE": 1.91}}, {"defect": "B as an interstitial", "searched": {"PET-MAD": {"starts": 58, "forms": 8, "paths": 78}, "r²SCAN": {"forms": 3, "paths": 3, "further_tops_looked_at": 7}}, "forms": [{"form": "A", "B": {"height_A": 0.0, "neighbours_A": {"Ru": [2.09, 2.11, 2.11, 2.11, 2.12, 2.12]}, "next_atom_beyond_those_A": 2.59, "Voronoi_volume_A3": 8.9, "Bader_charge_e": -0.12}, "over_the_lowest_form_eV": {"r²SCAN": 0.0}}, {"form": "B", "B": {"height_A": 1.1, "neighbours_A": {"Ru": [1.89, 1.93, 1.94, 2.1, 2.12]}, "next_atom_beyond_those_A": 2.81, "Voronoi_volume_A3": 9.6, "Bader_charge_e": 0.21}, "over_the_lowest_form_eV": {"r²SCAN": 2.73}}], "lowest_form_over_the_lowest_state_of_B_here_eV": {"r²SCAN": 0.0, "PBEsol": 0.0, "RPBE": 0.0}, "main_hops": [{"hop": 1, "between_forms": ["A", "A"], "atoms_that_move_A": [["B", 3.07]], "B_at_the_top": {"height_A": 0.0, "neighbours_A": {"Ru": [1.86, 1.96, 1.97]}, "next_atom_beyond_those_A": 2.45, "Voronoi_volume_A3": 10.7, "Bader_charge_e": 0.38}, "top_over_its_two_ends_eV": {"r²SCAN": [2.22, 2.22]}, "top_over_the_lowest_form_eV": {"r²SCAN": 2.22}}, {"hop": 2, "between_forms": ["A", "B"], "atoms_that_move_A": [["B", 2.14]], "B_at_the_top": {"height_A": 1.12, "neighbours_A": {"Ru": [1.9, 1.92, 1.99, 2.08, 2.21]}, "next_atom_beyond_those_A": 2.75, "Voronoi_volume_A3": 9.8, "Bader_charge_e": 0.21}, "top_over_its_two_ends_eV": {"r²SCAN": [2.77, 0.03]}, "top_over_the_lowest_form_eV": {"r²SCAN": 2.77}}, {"hop": 3, "between_forms": ["A", "B"], "atoms_that_move_A": [["B", 2.39]], "B_at_the_top": {"height_A": 0.98, "neighbours_A": {"Ru": [1.87, 1.9, 1.97, 2.05]}, "next_atom_beyond_those_A": 2.51, "Voronoi_volume_A3": 10.0, "Bader_charge_e": 0.38}, "top_over_its_two_ends_eV": {"r²SCAN": [2.91, 0.18]}, "top_over_the_lowest_form_eV": {"r²SCAN": 2.91}}], "lowest_route_along_[1-100]": {"hops_in_a_repeat": 3, "repeat_A": {"[1-100]": 4.68, "[11-2-3]": 5.05}, "highest_hop": 3, "migration_barrier_eV": {"r²SCAN": 2.91, "PBEsol": 3.11, "RPBE": 2.75}}, "lowest_route_along_[11-2-3]": {"hops_in_a_repeat": 2, "repeat_A": {"[1-100]": 0.0, "[11-2-3]": 5.05}, "highest_hop": 1, "migration_barrier_eV": {"r²SCAN": 2.22, "PBEsol": 2.39, "RPBE": 2.11}}}], "result": {"in the perfect crystal": {"carried_in_r²SCAN_by": "B as an interstitial", "activation_energy_eV": {"r²SCAN": 1.75, "PBEsol": 1.81, "RPBE": 1.67}}, "along [1-100]": {"carried_in_r²SCAN_by": "B as an interstitial", "activation_energy_eV": {"r²SCAN": 2.91, "PBEsol": 3.11, "RPBE": 2.75}}, "along [11-2-3]": {"carried_in_r²SCAN_by": "B as an interstitial", "activation_energy_eV": {"r²SCAN": 2.22, "PBEsol": 2.39, "RPBE": 2.11}}, "segregation_energy_eV_negative_if_bound": {"r²SCAN": -1.52, "PBEsol": -1.62, "RPBE": -1.41}, "easiest_top_over_the_lowest_state_in_the_perfect_crystal_eV": {"r²SCAN": 0.7, "PBEsol": 0.77, "RPBE": 0.7}, "easiest_direction_less_the_perfect_crystal_eV": {"r²SCAN": 0.47, "PBEsol": 0.58, "RPBE": 0.44}, "agreement": "The methods agree on the sign. In r²SCAN, PBEsol and RPBE the activation energy is higher along the boundary. They span 0.14 eV, or 24% of the largest.", "with_the_segregation_energy_counted": {"about": "That difference plus the segregation energy is the change in the activation energy of the flux of B, while it's dilute and in equilibrium with the perfect crystal. A strongly bound one soon fills its sites, and then gains less.", "easiest_direction_less_the_perfect_crystal_eV": {"r²SCAN": -1.05, "PBEsol": -1.04, "RPBE": -0.97}, "agreement": "The methods agree on the sign. In r²SCAN, PBEsol and RPBE that flux has a lower activation energy along the boundary. They span 0.08 eV, or 8% of the largest."}, "log10_rates": {"about": "The common logarithm of (kT/h) exp(−E/kT), per second, with that activation energy as E. The prefactor is assumed, and entropies and correlation are left out, so it may be off by a few powers of ten.", "at_100_C": {"easiest direction": {"r²SCAN": -17.1, "PBEsol": -19.4, "RPBE": -15.6, "spread": 3.8}, "perfect crystal": {"r²SCAN": -10.7, "PBEsol": -11.6, "RPBE": -9.7, "spread": 1.9}}, "at_400_C": {"easiest direction": {"r²SCAN": -3.5, "PBEsol": -4.7, "RPBE": -2.7, "spread": 2.0}, "perfect crystal": {"r²SCAN": 0.0, "PBEsol": -0.4, "RPBE": 0.6, "spread": 1.0}}}}, "structures": {"of": "B as an interstitial, at the boundary, relaxed in r²SCAN", "cell_A": [[9.3673, 5.0477, 0.0], [0.0, 10.0955, 0.0], [0.0, 0.0, 25.3809]], "boundary_at_z_A": 12.69, "symbols": "Ru Ru Ru Ru Ru Ru Ru Ru Ru Ru Ru Ru Ru Ru Ru Ru Ru Ru Ru Ru Ru Ru Ru Ru Ru Ru Ru Ru Ru Ru Ru Ru Ru Ru Ru Ru Ru Ru Ru Ru Ru Ru Ru Ru Ru Ru Ru Ru Ru Ru Ru Ru Ru Ru Ru Ru Ru Ru Ru Ru Ru Ru Ru Ru Ru Ru Ru Ru Ru Ru Ru Ru Ru Ru Ru Ru Ru Ru Ru Ru Ru Ru Ru Ru Ru Ru Ru Ru Ru Ru Ru Ru Ru Ru Ru Ru Ru Ru Ru Ru Ru Ru Ru Ru Ru Ru Ru Ru Ru Ru Ru Ru Ru Ru Ru Ru Ru Ru Ru Ru Ru Ru Ru Ru Ru Ru Ru Ru Ru Ru Ru Ru Ru Ru Ru Ru Ru Ru Ru Ru Ru Ru Ru Ru Ru Ru Ru Ru Ru Ru Ru Ru Ru Ru Ru Ru Ru Ru Ru Ru Ru Ru Ru Ru Ru Ru Ru Ru Ru Ru Ru Ru Ru Ru Ru Ru B", "lowest_form_A": [[0.76, 2.33, 0.0], [1.58, 4.86, 0.0], [3.11, 3.06, 1.25], [3.92, 0.54, 1.25], [3.11, 3.06, 24.13], [3.92, 0.54, 24.13], [0.76, 7.38, 0.0], [1.58, 9.9, 0.0], [3.11, 8.11, 1.25], [3.92, 5.59, 1.25], [3.11, 8.11, 24.13], [3.92, 5.59, 24.13], [5.45, 7.38, 0.0], [6.26, 9.9, 0.0], [7.79, 8.11, 1.25], [8.6, 5.59, 1.25], [7.79, 8.11, 24.13], [8.6, 5.59, 24.13], [5.45, 12.43, 0.0], [6.26, 14.95, 0.0], [7.79, 13.16, 1.25], [8.6, 10.64, 1.25], [7.79, 13.16, 24.13], [8.6, 10.64, 24.13], [1.58, 1.25, 2.32], [0.76, 3.77, 2.32], [3.91, 1.97, 3.5], [3.12, 4.5, 3.5], [1.56, 2.69, 4.62], [0.78, 0.17, 4.62], [3.91, 3.43, 5.78], [3.12, 0.91, 5.78], [0.78, 1.62, 6.9], [1.56, 4.14, 6.9], [3.13, 2.36, 8.06], [3.9, 4.88, 8.05], [0.78, 3.08, 9.17], [1.57, 0.55, 9.16], [3.92, 1.28, 10.36], [3.12, 3.83, 10.35], [1.62, 2.0, 11.38], [0.77, 4.51, 11.44], [3.91, 2.7, 12.69], [3.11, 0.18, 12.69], [1.62, 2.0, 14.0], [0.77, 4.52, 13.94], [3.12, 3.83, 15.04], [3.92, 1.28, 15.02], [0.78, 3.08, 16.21], [1.57, 0.55, 16.22], [3.12, 2.36, 17.32], [3.91, 4.88, 17.33], [0.78, 1.62, 18.49], [1.56, 4.14, 18.49], [3.91, 3.43, 19.6], [3.12, 0.91, 19.6], [1.56, 2.69, 20.76], [0.78, 0.17, 20.76], [3.91, 1.97, 21.88], [3.12, 4.5, 21.88], [0.76, 3.77, 23.06], [1.58, 1.25, 23.06], [1.58, 6.3, 2.32], [0.76, 8.82, 2.32], [3.91, 7.02, 3.5], [3.12, 9.54, 3.5], [1.56, 7.74, 4.62], [0.78, 5.22, 4.62], [3.91, 8.48, 5.78], [3.12, 5.96, 5.78], [0.78, 6.66, 6.9], [1.57, 9.19, 6.89], [3.12, 7.4, 8.06], [3.9, 9.93, 8.06], [0.78, 8.11, 9.16], [1.57, 5.59, 9.17], [3.92, 6.33, 10.36], [3.1, 8.84, 10.36], [1.58, 7.01, 11.44], [0.79, 9.5, 11.39], [3.92, 7.76, 12.69], [3.12, 5.23, 12.69], [1.58, 7.02, 13.94], [0.79, 9.5, 13.99], [3.1, 8.84, 15.02], [3.92, 6.33, 15.02], [0.78, 8.11, 16.22], [1.57, 5.59, 16.21], [3.12, 7.4, 17.32], [3.91, 9.93, 17.32], [0.78, 6.66, 18.49], [1.57, 9.19, 18.49], [3.91, 8.48, 19.6], [3.12, 5.95, 19.6], [1.56, 7.74, 20.77], [0.78, 5.22, 20.76], [3.91, 7.02, 21.88], [3.12, 9.54, 21.88], [0.76, 8.82, 23.06], [1.58, 6.3, 23.06], [6.26, 6.3, 2.32], [5.45, 8.82, 2.32], [8.59, 7.02, 3.5], [7.8, 9.54, 3.5], [6.25, 7.74, 4.62], [5.47, 5.22, 4.62], [8.59, 8.48, 5.78], [7.81, 5.95, 5.78], [5.47, 6.66, 6.9], [6.25, 9.19, 6.9], [7.81, 7.4, 8.06], [8.59, 9.93, 8.05], [5.46, 8.13, 9.18], [6.25, 5.6, 9.18], [8.6, 6.34, 10.34], [7.78, 8.85, 10.36], [6.25, 7.04, 11.43], [5.44, 9.56, 11.44], [8.52, 7.8, 12.69], [7.74, 5.19, 12.69], [6.25, 7.04, 13.95], [5.44, 9.56, 13.94], [7.78, 8.85, 15.03], [8.6, 6.34, 15.04], [5.46, 8.13, 16.21], [6.25, 5.6, 16.2], [7.81, 7.4, 17.32], [8.59, 9.93, 17.33], [5.47, 6.67, 18.48], [6.25, 9.19, 18.48], [8.59, 8.48, 19.6], [7.81, 5.95, 19.6], [6.25, 7.74, 20.76], [5.47, 5.22, 20.76], [8.59, 7.02, 21.88], [7.8, 9.54, 21.88], [5.45, 8.82, 23.06], [6.26, 6.3, 23.06], [6.26, 11.34, 2.32], [5.45, 13.87, 2.32], [8.59, 12.07, 3.5], [7.8, 14.59, 3.5], [6.24, 12.79, 4.62], [5.47, 10.26, 4.62], [8.59, 13.53, 5.78], [7.81, 11.0, 5.78], [5.46, 11.71, 6.9], [6.25, 14.24, 6.9], [7.81, 12.45, 8.06], [8.59, 14.97, 8.06], [5.46, 13.17, 9.18], [6.25, 10.65, 9.18], [8.6, 11.36, 10.36], [7.78, 13.88, 10.35], [6.25, 12.08, 11.44], [5.44, 14.6, 11.43], [8.6, 12.79, 12.69], [7.78, 10.32, 12.69], [6.25, 12.08, 13.94], [5.44, 14.6, 13.95], [7.78, 13.88, 15.03], [8.6, 11.36, 15.02], [5.46, 13.17, 16.2], [6.25, 10.65, 16.21], [7.81, 12.45, 17.32], [8.59, 14.97, 17.32], [5.46, 11.71, 18.48], [6.25, 14.24, 18.48], [8.59, 13.53, 19.6], [7.81, 11.0, 19.61], [6.25, 12.79, 20.76], [5.47, 10.26, 20.76], [8.59, 12.07, 21.88], [7.8, 14.59, 21.88], [5.45, 13.87, 23.06], [6.26, 11.35, 23.06], [0.29, 1.01, 12.69]], "top_of_the_easiest_route_A": [[0.76, 2.33, 0.0], [1.58, 4.86, 0.0], [3.11, 3.06, 1.25], [3.92, 0.54, 1.25], [3.11, 3.06, 24.13], [3.92, 0.54, 24.13], [0.76, 7.38, 0.0], [1.58, 9.9, 0.0], [3.11, 8.11, 1.25], [3.92, 5.59, 1.25], [3.11, 8.11, 24.13], [3.92, 5.59, 24.13], [5.45, 7.38, 0.0], [6.26, 9.9, 0.0], [7.79, 8.11, 1.25], [8.6, 5.59, 1.25], [7.79, 8.11, 24.13], [8.6, 5.59, 24.13], [5.45, 12.43, 0.0], [6.26, 14.95, 0.0], [7.79, 13.16, 1.25], [8.6, 10.64, 1.25], [7.79, 13.16, 24.13], [8.6, 10.64, 24.13], [1.58, 1.25, 2.32], [0.76, 3.77, 2.32], [3.91, 1.97, 3.5], [3.12, 4.5, 3.5], [1.56, 2.69, 4.62], [0.78, 0.17, 4.62], [3.9, 3.43, 5.77], [3.12, 0.91, 5.78], [0.78, 1.62, 6.9], [1.56, 4.14, 6.9], [3.12, 2.36, 8.04], [3.9, 4.88, 8.05], [0.79, 3.06, 9.18], [1.56, 0.55, 9.17], [3.96, 1.3, 10.28], [3.1, 3.79, 10.36], [1.58, 1.93, 11.44], [0.79, 4.49, 11.44], [3.96, 2.87, 12.69], [3.73, 0.43, 12.69], [1.59, 1.94, 13.94], [0.79, 4.49, 13.94], [3.1, 3.79, 15.02], [3.96, 1.3, 15.1], [0.79, 3.06, 16.2], [1.56, 0.55, 16.22], [3.11, 2.36, 17.34], [3.9, 4.89, 17.33], [0.78, 1.62, 18.49], [1.56, 4.14, 18.49], [3.9, 3.43, 19.61], [3.12, 0.9, 19.6], [1.56, 2.69, 20.77], [0.78, 0.17, 20.77], [3.91, 1.97, 21.88], [3.12, 4.5, 21.88], [0.76, 3.77, 23.06], [1.58, 1.25, 23.06], [1.58, 6.3, 2.32], [0.76, 8.82, 2.32], [3.91, 7.02, 3.5], [3.12, 9.54, 3.5], [1.56, 7.74, 4.62], [0.78, 5.22, 4.61], [3.9, 8.47, 5.78], [3.12, 5.96, 5.78], [0.78, 6.66, 6.89], [1.56, 9.19, 6.89], [3.13, 7.41, 8.07], [3.9, 9.93, 8.07], [0.79, 8.11, 9.16], [1.57, 5.6, 9.18], [3.92, 6.33, 10.37], [3.09, 8.87, 10.4], [1.56, 7.02, 11.44], [0.61, 9.5, 11.33], [3.96, 7.78, 12.69], [3.11, 5.3, 12.69], [1.56, 7.02, 13.94], [0.61, 9.5, 14.05], [3.09, 8.87, 14.98], [3.92, 6.33, 15.02], [0.79, 8.11, 16.22], [1.57, 5.6, 16.21], [3.12, 7.41, 17.31], [3.9, 9.93, 17.32], [0.78, 6.66, 18.49], [1.56, 9.19, 18.49], [3.91, 8.47, 19.6], [3.12, 5.96, 19.6], [1.56, 7.74, 20.77], [0.78, 5.22, 20.77], [3.91, 7.02, 21.88], [3.12, 9.54, 21.88], [0.76, 8.82, 23.06], [1.58, 6.3, 23.06], [6.26, 6.3, 2.32], [5.44, 8.82, 2.32], [8.59, 7.02, 3.5], [7.8, 9.54, 3.5], [6.25, 7.74, 4.61], [5.46, 5.22, 4.61], [8.59, 8.48, 5.77], [7.8, 5.95, 5.77], [5.47, 6.66, 6.89], [6.25, 9.18, 6.89], [7.81, 7.4, 8.05], [8.6, 9.92, 8.05], [5.47, 8.12, 9.17], [6.24, 5.61, 9.16], [8.59, 6.34, 10.34], [7.83, 8.84, 10.35], [6.28, 7.03, 11.43], [5.54, 9.5, 11.37], [8.61, 7.75, 12.69], [7.77, 5.21, 12.69], [6.29, 7.03, 13.95], [5.54, 9.51, 14.01], [7.83, 8.84, 15.03], [8.59, 6.34, 15.05], [5.47, 8.12, 16.21], [6.24, 5.61, 16.22], [7.81, 7.4, 17.33], [8.6, 9.93, 17.33], [5.46, 6.66, 18.5], [6.25, 9.19, 18.49], [8.59, 8.48, 19.61], [7.8, 5.95, 19.61], [6.25, 7.74, 20.77], [5.46, 5.22, 20.77], [8.59, 7.02, 21.88], [7.8, 9.54, 21.88], [5.44, 8.82, 23.06], [6.26, 6.3, 23.06], [6.26, 11.34, 2.32], [5.45, 13.87, 2.32], [8.59, 12.06, 3.5], [7.8, 14.59, 3.5], [6.24, 12.78, 4.62], [5.46, 10.26, 4.62], [8.59, 13.52, 5.77], [7.81, 11.0, 5.77], [5.46, 11.72, 6.89], [6.25, 14.24, 6.89], [7.81, 12.44, 8.05], [8.58, 14.97, 8.05], [5.46, 13.18, 9.16], [6.27, 10.64, 9.16], [8.61, 11.36, 10.36], [7.72, 13.88, 10.34], [6.25, 12.08, 11.43], [5.46, 14.62, 11.42], [8.57, 12.78, 12.69], [7.79, 10.28, 12.69], [6.25, 12.08, 13.95], [5.46, 14.62, 13.96], [7.72, 13.88, 15.05], [8.61, 11.36, 15.02], [5.46, 13.18, 16.22], [6.27, 10.64, 16.22], [7.81, 12.45, 17.33], [8.58, 14.97, 17.33], [5.46, 11.72, 18.49], [6.25, 14.24, 18.5], [8.59, 13.52, 19.61], [7.8, 11.0, 19.61], [6.24, 12.78, 20.77], [5.46, 10.26, 20.77], [8.59, 12.07, 21.88], [7.8, 14.59, 21.88], [5.45, 13.87, 23.06], [6.26, 11.34, 23.06], [1.96, -0.14, 12.69]]}, "run_times": ["search for forms and paths on the learned potential PET-MAD, 13 runs (96 to 177 atoms): 2 to 605 s each on 8 vCPUs (AMD EPYC, Intel Xeon).", "search for forms and paths on the learned potential PET-MAD (177 atoms): 1,374 s on 16 vCPUs (AMD EPYC).", "r²SCAN relaxations of forms, paths and saddles in the DFT code, 12 runs (176 to 177 atoms): 293 to 2,553 s each on 16 vCPUs (AMD EPYC, AMD EPYC 9755, Intel Xeon, Intel Xeon 6975P-C, Intel Xeon Platinum 8488C).", "r²SCAN single point, with a search for lower electronic states, in the DFT code, 6 runs (176 to 177 atoms): 61 to 79 s each on one H100.", "PBEsol stresses of the perfect crystal, for its lattice, in the DFT code (2 atoms): 13 s on 16 vCPUs (AMD EPYC).", "PBEsol single point, with a search for lower electronic states, in the DFT code, 4 runs (176 to 177 atoms): 26 to 34 s each on one H100.", "RPBE stresses of the perfect crystal, for its lattice, in the DFT code (2 atoms): 13 s on 16 vCPUs (AMD EPYC).", "RPBE single point, with a search for lower electronic states, in the DFT code, 5 runs (176 to 177 atoms): 27 to 37 s each on one H100.", "r²SCAN single point, with a search for lower electronic states, in the DFT code (176 atoms): 61 s on one H200.", "PBEsol single point, with a search for lower electronic states, in the DFT code (176 atoms): 31 s on one H200.", "r²SCAN relaxations of forms, paths and saddles in the DFT code, 3 runs (96 to 97 atoms): 165 to 523 s each on 8 vCPUs (AMD EPYC, Intel Xeon).", "r²SCAN single point, with a search for lower electronic states, in the DFT code, 4 runs (96 to 97 atoms): 660 to 737 s each on 8 vCPUs (AMD EPYC).", "PBEsol single point, with a search for lower electronic states, in the DFT code, 4 runs (96 to 97 atoms): 238 to 326 s each on 8 vCPUs (AMD EPYC).", "RPBE single point, with a search for lower electronic states, in the DFT code, 4 runs (96 to 97 atoms): 251 to 402 s each on 8 vCPUs (AMD EPYC)."]}